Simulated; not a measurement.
{"title": "Ordered monolayers of R–COOH (R = 1H,1H,2H,2H-perfluorodecyl) on bare NiAl(110)", "method": "Plane-wave PAW DFT in VASP 6.6.1, at 0 K with no vibrations. rev-vdW-DF2 relaxed the structures, and r²SCAN+rVV10, optB88-vdW and BEEF-vdW are single points on those. The three vdW-DFs use VASP's recommended PAW datasets at 500 eV, and r²SCAN+rVV10 harder ones at 600 eV. The single points have real-space projectors, a dipole correction and on a metal a finer mesh of k-points than the relaxations. Smearing is Gaussian, of 0.15 eV on a metal and otherwise 0.03, and energies are extrapolated to none. At each density, rigid molecules with extended chains were packed from random starts, the learned potential PET-MAD-S with D3 relaxed and varied the best of those, and DFT relaxed the lowest few. The free molecule is the lowest of up to four conformers, with its chain extended.", "known_errors": "This kind of calculation missed our marks against measured monolayers, each of which was compared at its measured density, or else at the one with the lowest energy per molecule. For 33 layers the change of work function was off by 0.5 to 0.6 eV (69 to 87%, by the functional), mostly too negative, which is about as poor as guessing one value. Only 8 of those were measured from a clean face, and there rev-vdW-DF2 was off by 0.4 eV (56%). The tilts of 22 were off by 23° (109%), mostly too large. The thicknesses of 13 were off by 18%, and the densities of 18 by 19%, both mostly too small. The energies are unchecked. A second, harder search of 55 random layers found a packing over 0.1 eV lower for 3 of them, by up to 0.3 eV (16%). It moved their changes of work function, which depend strongly on the packing, by about 0.14 eV (12%) on average, and by up to 1.6 eV. Finer k-points moved 16 layers' energies by at most 0.02 eV (0.3% on average). The layer is a perfect crystal with at most three molecules in its cell, on a flat face. So small a cell can space the heads unevenly, which overstates a layer's crowding. A real layer has disordered chains, domains and pinholes, and may rebuild the face, as thiolates do on Cu, Ag and Au by binding adatoms. The search started from the stated form of the head, with acidic protons free to move, so another form may be lower. No barrier to forming the layer, or to its falling apart, was calculated. The energies leave out the entropy that a gas loses on binding, and any solvent, so they don't by themselves say which density forms. ", "face": {"name": "bare NiAl(110)", "made": "The slab was cut from the bulk crystal, with 4 atomic layers. The lowest 2 are held at the bulk's places. It keeps the lattice constants of r²SCAN+rVV10, and was relaxed again in each layer's own cell."}, "molecule": {"formula": "C₁₁H₅F₁₇O₂", "smiles": "OC(=O)CCC(F)(F)C(F)(F)C(F)(F)C(F)(F)C(F)(F)C(F)(F)C(F)(F)C(F)(F)F", "R": "1H,1H,2H,2H-perfluorodecyl"}, "equation": "R–COOH → RCOO* + ½ H₂", "notation": "* marks what is on the face, and a negative energy is downhill from the clean face and the gas. A tilt is from the face's normal, and the thickness runs from the clean face's highest atom to each molecule's highest, both other than H, and is averaged over the cell's molecules. The change of work function is that of the vacuum level over the face, against that under the slab.", "layers": [{"molecules_per_nm²": 3.46, "area_per_molecule_Å²": 28.9, "molecules_in_the_cell": 2, "k_points": "4×8", "energy_of_the_equation_per_molecule_eV": {"rev-vdW-DF2": -2.16, "r²SCAN+rVV10": -2.33, "optB88-vdW": -2.8, "BEEF-vdW": -2.21}, "energy_per_area_in_rev-vdW-DF2_eV_per_nm²": -7.5, "change_of_work_function_eV": {"rev-vdW-DF2": 0.09, "r²SCAN+rVV10": -0.03, "optB88-vdW": 0.11, "BEEF-vdW": 0.18}, "work_function_of_the_clean_slab_eV": {"rev-vdW-DF2": 4.92, "r²SCAN+rVV10": 4.87, "optB88-vdW": 4.9, "BEEF-vdW": 4.91}, "tilt_of_each_tail_degrees": [31, 31], "thickness_Å": 14.4, "gauche_bonds_within_the_cell's_tails": 1, "each_molecule's_bonds_to_the_face_Å": ["O–Al 1.90, O–Al 1.93", "O–Al 1.88, O–Al 1.90"], "packings_relaxed_with_the_potential": 80, "DFT's_other_packings_above_it_eV_per_molecule": [0.06, 0.12]}, {"molecules_per_nm²": 2.89, "area_per_molecule_Å²": 34.6, "molecules_in_the_cell": 1, "k_points": "6×8", "energy_of_the_equation_per_molecule_eV": {"rev-vdW-DF2": -2.16, "r²SCAN+rVV10": -2.37, "optB88-vdW": -2.8, "BEEF-vdW": -2.22}, "energy_per_area_in_rev-vdW-DF2_eV_per_nm²": -6.2, "change_of_work_function_eV": {"rev-vdW-DF2": 0.14, "r²SCAN+rVV10": 0.03, "optB88-vdW": 0.17, "BEEF-vdW": 0.22}, "work_function_of_the_clean_slab_eV": {"rev-vdW-DF2": 4.92, "r²SCAN+rVV10": 4.88, "optB88-vdW": 4.9, "BEEF-vdW": 4.91}, "tilt_of_each_tail_degrees": [48], "thickness_Å": 12.7, "gauche_bonds_within_the_cell's_tails": 0, "each_molecule's_bonds_to_the_face_Å": ["O–Al 1.90, O–Al 1.90"], "packings_relaxed_with_the_potential": 80, "DFT's_other_packings_above_it_eV_per_molecule": [0.06, 0.15]}, {"molecules_per_nm²": 2.47, "area_per_molecule_Å²": 40.4, "molecules_in_the_cell": 2, "k_points": "5×5", "energy_of_the_equation_per_molecule_eV": {"rev-vdW-DF2": -2.13, "r²SCAN+rVV10": -2.27, "optB88-vdW": -2.67, "BEEF-vdW": -2.18}, "energy_per_area_in_rev-vdW-DF2_eV_per_nm²": -5.3, "change_of_work_function_eV": {"rev-vdW-DF2": -0.26, "r²SCAN+rVV10": -0.36, "optB88-vdW": -0.25, "BEEF-vdW": -0.18}, "work_function_of_the_clean_slab_eV": {"rev-vdW-DF2": 4.89, "r²SCAN+rVV10": 4.85, "optB88-vdW": 4.87, "BEEF-vdW": 4.88}, "tilt_of_each_tail_degrees": [51, 52], "thickness_Å": 12.3, "gauche_bonds_within_the_cell's_tails": 0, "each_molecule's_bonds_to_the_face_Å": ["O–Al 1.88, O–Al 1.91", "O–Al 1.89, O–Al 1.90"], "packings_relaxed_with_the_potential": 80, "DFT's_other_packings_above_it_eV_per_molecule": [0.0, 0.23]}], "between_the_densities": {"molecules_per_nm²_with_the_lowest_energy_per_molecule": {"rev-vdW-DF2": 2.89, "r²SCAN+rVV10": 2.89, "optB88-vdW": 2.89, "BEEF-vdW": 2.89}, "one_density_is_within_0.05_eV_of_the_lowest_in_every_method": true, "energy_of_each_added_molecule_eV": {"from 2.47 to 2.89 per nm²": {"rev-vdW-DF2": -2.4, "r²SCAN+rVV10": -3.0, "optB88-vdW": -3.6, "BEEF-vdW": -2.5}, "from 2.89 to 3.46 per nm²": {"rev-vdW-DF2": -2.2, "r²SCAN+rVV10": -2.1, "optB88-vdW": -2.8, "BEEF-vdW": -2.1}}, "note": "An added molecule's energy is a small difference between two layers, which magnifies their errors several times."}, "structure_of_one_layer": {"molecules_per_nm²": 3.46, "cell_Å": [[-8.572, 8.082, 0.0], [-2.857, -4.041, 0.0], [0.0, 0.0, 42.0]], "atoms_Å": ["Ni -2.86 2.02 1.00 held", "Al -4.29 4.04 1.00 held", "Ni -5.71 4.04 3.02 held", "Al -7.14 2.02 3.02 held", "Ni -8.58 2.02 5.03", "Al -7.14 4.04 5.02", "Ni -8.55 4.03 6.90", "Al -7.12 6.10 7.36", "Ni -8.57 6.06 1.00 held", "Al -1.43 0.00 1.00 held", "Ni -2.86 0.00 3.02 held", "Al -4.29 -2.02 3.02 held", "Ni -2.86 2.02 5.15", "Al -4.29 0.00 5.04", "Ni -5.74 0.03 6.91", "Al -4.31 2.02 7.36", "Ni -2.86 -2.02 1.00 held", "Al -4.29 0.00 1.00 held", "Ni -5.71 0.00 3.02 held", "Al -4.29 2.02 3.02 held", "Ni -5.70 2.03 5.04", "Al -4.29 4.05 5.03", "Ni -5.72 4.05 6.94", "Al -7.15 2.02 7.19", "Ni -8.57 2.02 1.00 held", "Al -10.00 4.04 1.00 held", "Ni 0.00 0.00 3.02 held", "Al -1.43 -2.02 3.02 held", "Ni -2.86 -2.02 5.03", "Al -1.43 0.00 5.01", "Ni -2.82 -0.03 6.90", "Al -4.27 -2.00 7.36", "Ni -5.71 2.02 1.00 held", "Al -7.14 4.04 1.00 held", "Ni -8.57 4.04 3.02 held", "Al -7.14 6.06 3.02 held", "Ni -8.58 6.06 5.14", "Al -10.00 4.04 5.04", "Ni -0.03 0.03 6.91", "Al -1.43 -2.03 7.42", "O -7.42 6.03 9.23", "C -8.51 5.76 9.84", "O -9.67 5.86 9.31", "C -8.36 5.14 11.21", "C -7.94 3.67 10.97", "C -6.79 3.17 11.82", "F -5.70 4.01 11.70", "F -6.40 1.93 11.33", "C -7.12 2.98 13.34", "F -7.42 4.21 13.87", "F -8.24 2.20 13.41", "C -5.98 2.34 14.20", "F -5.71 1.09 13.71", "F -4.87 3.11 14.07", "C -6.31 2.21 15.74", "F -6.24 3.45 16.30", "F -7.57 1.72 15.89", "C -5.31 1.26 16.50", "F -5.52 -0.02 16.07", "F -4.04 1.64 16.18", "C -5.46 1.25 18.06", "F -5.10 2.47 18.55", "F -6.77 1.02 18.37", "C -4.59 0.15 18.76", "F -5.13 -1.08 18.50", "F -3.32 0.18 18.27", "C -4.50 0.29 20.32", "F -3.80 1.39 20.67", "F -3.86 -0.80 20.81", "F -5.73 0.35 20.87", "H -9.30 5.20 11.77", "H -7.58 5.68 11.76", "H -7.56 3.54 9.94", "H -8.79 2.98 11.07", "O -3.99 1.97 9.21", "C -2.86 1.95 9.82", "O -1.73 2.03 9.23", "C -2.88 1.83 11.32", "C -1.58 1.26 11.89", "C -1.70 1.12 13.39", "F -2.74 0.26 13.69", "F -2.01 2.35 13.95", "C -0.41 0.60 14.10", "F -0.08 -0.62 13.55", "F 0.60 1.47 13.79", "C -0.51 0.43 15.65", "F -0.85 1.64 16.19", "F -1.50 -0.47 15.91", "C 0.80 -0.07 16.37", "F 0.99 -1.39 16.04", "F 1.86 0.65 15.93", "C 0.72 0.07 17.94", "F 0.79 1.39 18.25", "F -0.48 -0.42 18.36", "C 1.86 -0.69 18.71", "F 1.65 -2.03 18.59", "F 3.06 -0.38 18.13", "C 1.94 -0.33 20.23", "F 2.34 0.97 20.36", "F 0.70 -0.47 20.79", "C 2.94 -1.19 21.06", "F 2.59 -2.50 21.06", "F 2.93 -0.74 22.34", "F 4.19 -1.07 20.57", "H -3.75 1.22 11.60", "H -3.08 2.84 11.72", "H -0.73 1.92 11.65", "H -1.36 0.27 11.45"]}, "run_times": ["rev-vdW-DF2 relaxation of a molecule in VASP, with the learned potential PET-MAD-S choosing the steps, 2 runs (35 atoms): 858 to 1,319 s each on 32 vCPUs (AMD EPYC).", "single points of a molecule in VASP, in rev-vdW-DF2, optB88-vdW, BEEF-vdW (35 atoms): 770 s on 32 vCPUs (Intel Xeon).", "single points of a molecule in VASP, in r²SCAN+rVV10 (35 atoms): 726 s on 32 vCPUs (AMD EPYC).", "rev-vdW-DF2 relaxation of a molecule in VASP, with the learned potential PET-MAD-S choosing the steps (2 atoms): 160 s on 8 vCPUs (AMD EPYC).", "single points of a molecule in VASP, in rev-vdW-DF2, optB88-vdW, BEEF-vdW (2 atoms): 206 s on 8 vCPUs (AMD EPYC).", "single points of a molecule in VASP, in r²SCAN+rVV10 (2 atoms): 183 s on 8 vCPUs (AMD EPYC).", "search over packings with the learned potential PET-MAD-S and D3, 2 runs (108 to 124 atoms): 686 to 783 s each on 32 vCPUs (AMD EPYC, Intel Xeon).", "rev-vdW-DF2 relaxation in VASP, with the learned potential PET-MAD-S choosing the steps, 12 runs (56 to 124 atoms): 1,547 to 12,260 s each on 32 vCPUs (AMD EPYC, Intel Xeon).", "rev-vdW-DF2 relaxation in VASP, with the learned potential PET-MAD-S choosing the steps, 5 runs (24 to 40 atoms): 884 to 1,402 s each on 16 vCPUs (AMD EPYC, Intel Xeon).", "single points in VASP, in rev-vdW-DF2, optB88-vdW, BEEF-vdW, 7 runs (56 to 124 atoms): 1,753 to 7,066 s each on 32 vCPUs (AMD EPYC, Intel Xeon).", "single points in VASP, in rev-vdW-DF2, optB88-vdW, BEEF-vdW, 3 runs (24 to 40 atoms): 2,245 to 3,992 s each on 16 vCPUs (AMD EPYC).", "single points in VASP, in r²SCAN+rVV10, 5 runs (24 to 108 atoms): 3,858 to 14,913 s each on 32 vCPUs (AMD EPYC, Intel Xeon).", "single points in VASP, in rev-vdW-DF2, with spin, 3 runs (58 to 124 atoms): 760 to 4,199 s each on 32 vCPUs (AMD EPYC).", "search over packings with the learned potential PET-MAD-S and D3 (58 atoms): 372 s on 16 vCPUs (AMD EPYC).", "single points in VASP, with no result as it ran out of memory: 12,566 s on 32 vCPUs (AMD EPYC).", "single points in VASP, in r²SCAN+rVV10 (124 atoms): 14,749 s on 60 vCPUs (Intel Xeon)."]}